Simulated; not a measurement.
{"material": "P-1 HfZrO₄(110) [baddeleyite (110)] on I4₁/amd ScPO₄(110)", "family": "junctions of semiconductors and insulators", "design": {"substrate": "ScPO4", "film": "HfZrO4", "fit": 1}, "method": "One abrupt interface between two stoichiometric slabs in vacuum, at 0 K, with the film strained to the substrate. Indices are on the axes of each space group's standard setting. Each crystal was relaxed beforehand in r²SCAN+rVV10 in VASP. The learned potential PET-MAD ranked its faces and endings, and with D3 chose the arrangement, and but for magnetic metals and some other magnets set the film's thinning and inner displacements and each slab's far face, which DFT holds as they are. r²SCAN+rVV10 in our DFT code (PAW, 480 eV, dipole correction) relaxed up to 6 Å on each side of the interface, and the same atoms of each slab alone, for up to three pairs of endings. The values are those of the pair with the highest work of separation less the cost of its two cuts, which is the potential's less what the bare slabs gain in DFT. Band edges are those of the unstrained bulk crystals in HSE06, plus any spin–orbit shift from r²SCAN in VASP, lined up by the atoms' potentials in each slab's middle, and followed to the interface along any field there.", "check_against_measurements": {"summary": "The valence offsets were compared with published measurements on 103 pairs, whatever face was measured, and the conduction offsets on 40, many of them derived from measured gaps. They were 0.91 and 0.93 eV off (root mean square). Half of the valence offsets were within 0.38 eV, but 19 missed by over 1 eV, and the worst by 3.9 eV. Sorted afterwards, those with a face that is said to be made neutral by a partly filled plane, or with a warning of a field, did no better than predicting no change, and those with a gap of over 6 eV were about 1.2 eV off. The work and the dipole are unchecked. About a fifth of the library was added after this comparison: most of its magnets, ordered alloys and semimetals, every crystal of over 24 atoms, and those with Pr, Nd or a noble gas.", "properties": {"valence offset": {"bar": "missed, with a mean error in a change of 0.92 eV, against a bar of 0.35 and 1.76 for predicting no change", "least_change_taken_as_resolved": "0.95 eV"}, "conduction offset": {"bar": "missed, with a mean error in a change of 0.70 eV, against a bar of 0.35 and 1.42 for predicting no change", "least_change_taken_as_resolved": "0.95 eV"}}}, "warnings": ["HfZrO₄ is a small ordered cell, which stands for a crystal whose mixed atoms are usually disordered. Its gap and band edges may differ from a random one's by a few tenths of an eV.", "Nothing tests how far the two crystals would react in time, or whether this interface could be grown. Other faces, endings or oxygen contents can give very different values."], "caution": "Some of these results are doubtful; see the notes after them.", "substrate": {"formula": "ScPO4", "space_group": "I4_1/amd", "lattice_lengths_A": [6.562, 6.562, 5.797], "face": "(110)", "cells_in_the_ending": 1, "outer_planes_before_relaxing": "O₂, ScP at 0.8 Å, O₂ at 1.7 Å, O₂ at 2.3 Å", "on_the_relaxed_bare_face": "each element's outermost atom lies at a depth of 0.0 Å for O, 0.8 Å for P and 1.0 Å for Sc", "hse06_gap_eV": 6.71, "r2scan_rvv10_gap_without_spin_orbit_coupling_eV": 5.22, "spin_orbit_coupling_included": false, "bare_ionisation_energy_eV": 9.3, "bare_electron_affinity_eV": 2.6}, "film": {"formula": "HfZrO4", "space_group": "P-1", "lattice_lengths_A": [5.118, 5.194, 5.295], "face": "(110)", "cells_in_the_ending": 1, "outer_planes_before_relaxing": "ZrO₃, Hf at 0.5 Å, O at 0.8 Å, O at 1.5 Å", "on_the_relaxed_bare_face": "each element's outermost atom lies at a depth of 0.0 Å for O, 0.4 Å for Zr and 0.5 Å for Hf", "note": "The lattice lengths are the unstrained crystal's, and the bare levels the strained film's.", "hse06_gap_eV": 5.37, "r2scan_rvv10_gap_without_spin_orbit_coupling_eV": 4.29, "spin_orbit_coupling_included": true, "bare_ionisation_energy_eV": 7.01, "bare_electron_affinity_eV": 1.65}, "fit": "2 cells of HfZrO₄(110) on 3 of ScPO₄(110), with [001] along [1-1-1], in 80.7 Å² and 264 atoms; the film is strained by +3.3% and +1.9% in the plane and −1.6% along its normal", "values": {"valence_offset_eV": 0.94, "conduction_offset_eV": -0.4, "work_of_separation_J_per_m2": 0.97, "shortest_distance_across_A": 1.97, "interface_dipole_eV": -1.35, "alignment": "straddling (type I), with the lower conduction edge in HfZrO₄ and the higher valence edge in HfZrO₄"}, "standard_errors": {}, "definitions": {"valence_offset_eV": "The film's valence edge less the substrate's.", "conduction_offset_eV": "The film's conduction edge less the substrate's.", "work_of_separation_J_per_m2": "The energy to part the interface into two relaxed slabs, with the film still strained.", "shortest_distance_across_A": "The shortest distance between an atom of the substrate and one of the film.", "interface_dipole_eV": "How far joining raises the film's levels against the substrate's, from where a common vacuum level puts them."}, "search": ["the learned potential PET-MAD, with D3's dispersion, relaxed 32 placings, and has a work of separation of 1.01 J/m² for this one", "ScPO₄ ends, before relaxing and in one cell of its face, in O₂, ScP at 0.8 Å, O₂ at 1.7 Å, O₂ at 2.3 Å", "HfZrO₄ ends, before relaxing and in one cell of its face, in ZrO₃, Hf at 0.5 Å, O at 0.8 Å, O at 1.5 Å", "HfZrO₄'s indices are on its ordered cell's axes, and its (110) is the (110) face of its parent baddeleyite"], "other_endings": [], "bonding": "shortest distance across 1.97 Å (O–Sc, the film's atom first); contacts within 1.17 times their covalent radii and 0.7 Å of both atoms' shortest: O–Sc 3.7 per nm² at 1.97–2.21 Å, Hf–O 2.5 per nm² at 2.09–2.11 Å, Zr–O 3.7 per nm² at 2.20–2.47 Å", "structure": {"cell_A": [[5.471, 0.0, 0.0], [-1.728, 14.751, 0.0], [0.0, 0.0, 50.4]], "symbols": "O O Sc P O O O O Sc P O O O O Sc P O O O O Sc P O O O O Sc P O O O O Sc P O O O O Sc P O O O O Sc P O O O O Sc P O O O O Sc P O O O O Sc P O O O O Sc P O O O O Sc P O O O O Sc P O O O O Sc P O O O O Sc P O O O O Sc P O O O O Sc P O O O O Sc P O O O O Sc P O O O O Sc P O O O O Sc P O O O O Sc P O O O O Sc P O O O O O Zr Hf O O Hf Zr O O O O O O Zr Hf O O Hf Zr O O O O O O Zr Hf O O Hf Zr O O O O O O Zr Hf O O Hf Zr O O O O O O Zr Hf O O Hf Zr O O O O O O Zr Hf O O Hf Zr O O O O O O Zr Hf O O Hf Zr O O O O O O Zr Hf O O Hf Zr O O O O O O Zr Hf O O Hf Zr O O O O O O Zr Hf O O Hf Zr O O O", "substrate_atoms": 144, "positions_from_the_learned_potential_A": [[4.25, 1.14, 7.28], [4.3, 3.77, 7.27], [1.01, 14.75, 8.3], [4.27, 2.46, 8.06], [2.99, 2.19, 8.95], [0.07, 2.74, 8.96], [1.24, 0.35, 9.69], [1.83, 4.57, 9.69], [1.54, 2.46, 10.47], [5.47, 0.0, 10.52], [5.29, 1.27, 11.36], [3.25, 3.64, 11.35], [0.52, 3.65, 11.98], [2.55, 1.27, 11.98], [4.27, 2.46, 12.83], [2.74, 0.0, 12.83], [4.58, 4.54, 13.66], [3.96, 0.38, 13.66], [2.76, 2.84, 14.31], [0.31, 2.08, 14.31], [0.0, 0.0, 15.15], [1.54, 2.46, 15.15], [1.34, 3.73, 15.98], [1.73, 1.19, 15.98], [4.47, 1.19, 16.63], [4.08, 3.73, 16.63], [2.74, 0.0, 17.47], [4.27, 2.46, 17.47], [3.05, 2.08, 18.3], [0.03, 2.84, 18.3], [1.23, 0.38, 18.95], [1.85, 4.54, 18.95], [1.54, 2.46, 19.79], [0.0, 0.0, 19.79], [5.29, 1.28, 20.62], [3.28, 3.66, 20.64], [0.55, 3.68, 21.31], [2.55, 1.27, 21.26], [4.31, 2.44, 22.08], [0.99, 14.74, 22.09], [4.7, 4.52, 23.1], [3.97, 0.36, 22.91], [2.89, 2.76, 23.56], [0.37, 2.01, 23.59], [5.39, 0.08, 24.47], [1.68, 2.27, 24.38], [1.48, 3.5, 25.28], [1.89, 0.93, 25.1], [1.85, 6.06, 7.28], [1.9, 8.69, 7.27], [0.33, 4.91, 8.3], [1.87, 7.37, 8.06], [0.59, 7.1, 8.95], [3.14, 7.65, 8.96], [4.31, 5.27, 9.69], [-0.57, 9.48, 9.69], [4.61, 7.38, 10.47], [3.07, 4.92, 10.52], [2.89, 6.19, 11.36], [0.85, 8.56, 11.35], [3.6, 8.56, 11.98], [0.15, 6.19, 11.98], [1.87, 7.38, 12.83], [0.34, 4.92, 12.83], [2.18, 9.45, 13.66], [1.56, 5.3, 13.66], [0.36, 7.76, 14.31], [3.38, 7.0, 14.31], [3.07, 4.92, 15.15], [4.61, 7.38, 15.15], [4.41, 8.64, 15.98], [-0.67, 6.11, 15.98], [2.07, 6.11, 16.63], [1.68, 8.64, 16.63], [0.34, 4.92, 17.47], [1.87, 7.38, 17.47], [0.65, 7.0, 18.3], [3.1, 7.76, 18.3], [4.3, 5.3, 18.95], [-0.55, 9.45, 18.95], [4.61, 7.38, 19.79], [3.07, 4.92, 19.79], [2.88, 6.19, 20.63], [0.84, 8.57, 20.65], [3.54, 8.57, 21.23], [0.15, 6.21, 21.4], [1.9, 7.36, 22.14], [0.4, 4.93, 22.2], [2.17, 9.42, 22.98], [1.65, 5.29, 23.01], [0.42, 7.63, 24.13], [3.48, 6.98, 23.52], [3.24, 4.9, 24.49], [4.39, 7.65, 24.59], [4.16, 9.11, 24.9], [3.99, 6.78, 25.81], [-0.55, 10.97, 7.28], [-0.5, 13.6, 7.27], [3.41, 9.83, 8.3], [-0.53, 12.29, 8.06], [3.66, 12.02, 8.95], [0.74, 12.57, 8.96], [1.91, 10.19, 9.69], [2.5, 14.4, 9.69], [2.21, 12.29, 10.47], [0.67, 9.83, 10.52], [0.49, 11.1, 11.36], [-1.55, 13.48, 11.35], [1.2, 13.48, 11.98], [3.22, 11.1, 11.98], [-0.53, 12.29, 12.83], [3.41, 9.83, 12.83], [-0.22, 14.37, 13.66], [-0.84, 10.21, 13.66], [3.43, 12.67, 14.31], [0.98, 11.91, 14.31], [0.67, 9.83, 15.15], [2.21, 12.29, 15.15], [2.01, 13.56, 15.98], [2.4, 11.02, 15.98], [-0.33, 11.02, 16.63], [-0.72, 13.56, 16.63], [3.41, 9.83, 17.47], [-0.53, 12.29, 17.47], [3.72, 11.91, 18.3], [0.7, 12.67, 18.3], [1.9, 10.21, 18.95], [2.52, 14.37, 18.95], [2.21, 12.29, 19.79], [0.67, 9.83, 19.79], [0.46, 11.12, 20.59], [-1.55, 13.48, 20.63], [1.2, 13.48, 21.24], [3.13, 11.12, 21.3], [-0.55, 12.29, 22.06], [3.38, 9.83, 22.1], [-0.25, 14.34, 22.9], [-0.78, 10.21, 22.8], [3.46, 12.65, 23.68], [0.94, 11.93, 23.52], [0.6, 9.81, 24.47], [2.13, 12.34, 24.38], [1.91, 13.65, 25.15], [2.18, 11.09, 25.28], [0.94, 3.67, 43.13], [3.47, 3.61, 43.07], [0.66, 0.68, 43.01], [2.29, 5.31, 42.76], [2.2, 1.95, 42.62], [2.42, 7.43, 42.81], [3.99, 5.62, 41.68], [5.02, 3.79, 41.57], [4.14, 7.7, 41.45], [1.18, 5.24, 41.18], [3.75, 2.04, 41.11], [1.02, 2.17, 40.97], [-0.15, 7.27, 39.66], [2.56, 7.21, 39.56], [-0.42, 4.21, 39.49], [2.26, 1.62, 39.33], [1.29, 5.52, 39.15], [2.29, 3.71, 38.97], [3.99, 1.89, 38.16], [4.08, 7.44, 37.92], [4.03, 3.94, 37.74], [1.23, 1.33, 37.63], [2.8, 5.74, 37.53], [0.05, 5.71, 37.46], [-0.14, 3.47, 36.08], [2.58, 3.44, 36.02], [4.15, 7.85, 35.92], [1.35, 5.24, 35.81], [1.29, 1.74, 35.62], [1.38, 7.29, 35.38], [3.12, 5.48, 34.6], [4.08, 3.65, 34.35], [3.16, 7.53, 34.17], [0.36, 4.91, 34.06], [2.8, 1.95, 33.96], [0.04, 1.91, 33.89], [4.46, 7.06, 32.52], [1.71, 7.03, 32.45], [4.14, 4.06, 32.35], [1.34, 1.44, 32.24], [0.43, 5.32, 32.06], [1.38, 3.5, 31.82], [3.07, 1.7, 30.99], [3.19, 7.17, 30.79], [3.1, 3.81, 30.71], [0.32, 1.19, 30.41], [1.97, 5.53, 30.57], [4.7, 5.5, 30.34], [3.47, 3.96, 28.75], [0.49, 3.53, 28.39], [3.39, 6.93, 28.65], [-0.49, 5.37, 28.15], [0.3, 1.36, 28.31], [0.55, 7.3, 28.44], [1.31, 5.58, 26.84], [2.21, 3.75, 27.24], [2.12, 7.47, 27.16], [3.91, 4.4, 26.29], [2.16, 1.78, 27.49], [4.87, 0.88, 26.37], [0.08, 11.05, 43.13], [2.6, 10.98, 43.07], [-0.2, 8.05, 43.01], [1.43, 12.69, 42.76], [1.33, 9.32, 42.62], [3.28, 0.06, 42.81], [3.12, 12.99, 41.68], [4.15, 11.17, 41.57], [5.01, 0.33, 41.45], [0.32, 12.61, 41.18], [2.88, 9.42, 41.11], [0.15, 9.54, 40.97], [-1.02, 14.64, 39.66], [1.69, 14.58, 39.56], [-1.28, 11.59, 39.49], [1.39, 8.99, 39.33], [0.43, 12.9, 39.15], [1.43, 11.09, 38.97], [3.13, 9.27, 38.16], [4.95, 0.07, 37.92], [3.16, 11.32, 37.74], [0.36, 8.7, 37.63], [1.94, 13.12, 37.53], [-0.82, 13.08, 37.46], [-1.01, 10.85, 36.08], [1.71, 10.82, 36.02], [5.01, 0.48, 35.92], [0.48, 12.61, 35.81], [0.43, 9.12, 35.62], [0.52, 14.66, 35.38], [2.26, 12.85, 34.6], [3.21, 11.03, 34.35], [4.02, 0.15, 34.17], [-0.5, 12.29, 34.06], [1.93, 9.33, 33.96], [-0.82, 9.29, 33.89], [3.59, 14.43, 32.52], [0.84, 14.4, 32.45], [3.28, 11.44, 32.35], [0.48, 8.82, 32.24], [-0.44, 12.7, 32.06], [0.51, 10.87, 31.82], [2.16, 9.0, 30.92], [2.35, 14.62, 30.78], [2.27, 11.14, 30.64], [-0.65, 8.57, 30.5], [1.07, 12.92, 30.43], [3.79, 12.97, 30.36], [3.64, 10.73, 29.15], [0.89, 10.59, 28.88], [4.07, 0.25, 28.76], [-0.42, 12.4, 28.63], [-0.44, 9.05, 28.54], [-0.44, 14.36, 28.12], [1.4, 12.68, 27.54], [2.43, 10.85, 27.35], [1.37, 14.69, 27.0], [-1.35, 11.91, 26.96], [0.99, 9.21, 26.61], [3.45, 9.06, 27.32]], "relaxed_positions_A": [[4.25, 1.14, 7.28], [4.3, 3.77, 7.27], [1.01, 14.75, 8.3], [4.27, 2.46, 8.06], [2.99, 2.19, 8.95], [0.07, 2.74, 8.96], [1.24, 0.35, 9.69], [1.83, 4.57, 9.69], [1.54, 2.46, 10.47], [5.47, 0.0, 10.52], [5.29, 1.27, 11.36], [3.25, 3.64, 11.35], [0.52, 3.65, 11.98], [2.55, 1.27, 11.98], [4.27, 2.46, 12.83], [2.74, 0.0, 12.83], [4.58, 4.54, 13.66], [3.96, 0.38, 13.66], [2.76, 2.84, 14.31], [0.31, 2.08, 14.31], [0.0, 0.0, 15.15], [1.54, 2.46, 15.15], [1.34, 3.73, 15.98], [1.73, 1.19, 15.98], [4.47, 1.19, 16.63], [4.08, 3.73, 16.63], [2.74, 0.0, 17.47], [4.27, 2.46, 17.47], [3.05, 2.08, 18.3], [0.03, 2.84, 18.3], [1.23, 0.38, 18.95], [1.85, 4.54, 18.95], [1.54, 2.46, 19.79], [0.0, 0.0, 19.79], [5.29, 1.28, 20.62], [3.28, 3.66, 20.64], [0.55, 3.67, 21.3], [2.54, 1.28, 21.25], [4.31, 2.44, 22.09], [0.99, 14.74, 22.08], [4.68, 4.52, 23.08], [3.97, 0.37, 22.91], [2.87, 2.77, 23.56], [0.36, 2.01, 23.59], [5.39, 0.09, 24.47], [1.67, 2.28, 24.38], [1.47, 3.5, 25.29], [1.89, 0.94, 25.09], [1.85, 6.06, 7.28], [1.9, 8.69, 7.27], [0.33, 4.91, 8.3], [1.87, 7.37, 8.06], [0.59, 7.1, 8.95], [3.14, 7.65, 8.96], [4.31, 5.27, 9.69], [-0.57, 9.48, 9.69], [4.61, 7.38, 10.47], [3.07, 4.92, 10.52], [2.89, 6.19, 11.36], [0.85, 8.56, 11.35], [3.6, 8.56, 11.98], [0.15, 6.19, 11.98], [1.87, 7.38, 12.83], [0.34, 4.92, 12.83], [2.18, 9.45, 13.66], [1.56, 5.3, 13.66], [0.36, 7.76, 14.31], [3.38, 7.0, 14.31], [3.07, 4.92, 15.15], [4.61, 7.38, 15.15], [4.41, 8.64, 15.98], [-0.67, 6.11, 15.98], [2.07, 6.11, 16.63], [1.68, 8.64, 16.63], [0.34, 4.92, 17.47], [1.87, 7.38, 17.47], [0.65, 7.0, 18.3], [3.1, 7.76, 18.3], [4.3, 5.3, 18.95], [-0.55, 9.45, 18.95], [4.61, 7.38, 19.79], [3.07, 4.92, 19.79], [2.87, 6.19, 20.62], [0.84, 8.57, 20.65], [3.54, 8.57, 21.22], [0.15, 6.22, 21.38], [1.9, 7.36, 22.14], [0.39, 4.93, 22.19], [2.17, 9.41, 22.97], [1.64, 5.29, 23.0], [0.41, 7.62, 24.12], [3.48, 6.99, 23.51], [3.23, 4.9, 24.49], [4.38, 7.64, 24.58], [4.16, 9.1, 24.9], [3.97, 6.77, 25.79], [-0.55, 10.97, 7.28], [-0.5, 13.6, 7.27], [3.41, 9.83, 8.3], [-0.53, 12.29, 8.06], [3.66, 12.02, 8.95], [0.74, 12.57, 8.96], [1.91, 10.19, 9.69], [2.5, 14.4, 9.69], [2.21, 12.29, 10.47], [0.67, 9.83, 10.52], [0.49, 11.1, 11.36], [-1.55, 13.48, 11.35], [1.2, 13.48, 11.98], [3.22, 11.1, 11.98], [-0.53, 12.29, 12.83], [3.41, 9.83, 12.83], [-0.22, 14.37, 13.66], [-0.84, 10.21, 13.66], [3.43, 12.67, 14.31], [0.98, 11.91, 14.31], [0.67, 9.83, 15.15], [2.21, 12.29, 15.15], [2.01, 13.56, 15.98], [2.4, 11.02, 15.98], [-0.33, 11.02, 16.63], [-0.72, 13.56, 16.63], [3.41, 9.83, 17.47], [-0.53, 12.29, 17.47], [3.72, 11.91, 18.3], [0.7, 12.67, 18.3], [1.9, 10.21, 18.95], [2.52, 14.37, 18.95], [2.21, 12.29, 19.79], [0.67, 9.83, 19.79], [0.46, 11.12, 20.59], [-1.54, 13.48, 20.62], [1.2, 13.48, 21.23], [3.13, 11.12, 21.29], [-0.55, 12.29, 22.07], [3.38, 9.83, 22.09], [-0.25, 14.35, 22.89], [-0.77, 10.2, 22.79], [3.46, 12.64, 23.67], [0.94, 11.93, 23.5], [0.6, 9.8, 24.48], [2.13, 12.34, 24.37], [1.9, 13.64, 25.14], [2.18, 11.09, 25.27], [0.95, 3.67, 43.13], [3.48, 3.6, 43.07], [0.67, 0.67, 43.01], [2.3, 5.31, 42.76], [2.21, 1.94, 42.62], [2.43, 7.43, 42.81], [4.0, 5.61, 41.68], [5.03, 3.79, 41.57], [4.16, 7.7, 41.45], [1.2, 5.23, 41.18], [3.76, 2.04, 41.11], [1.03, 2.16, 40.97], [-0.14, 7.26, 39.66], [2.57, 7.2, 39.56], [-0.41, 4.2, 39.49], [2.27, 1.61, 39.33], [1.3, 5.52, 39.15], [2.3, 3.71, 38.97], [4.0, 1.89, 38.16], [4.09, 7.44, 37.92], [4.04, 3.94, 37.74], [1.24, 1.32, 37.63], [2.81, 5.74, 37.53], [0.06, 5.7, 37.46], [-0.13, 3.47, 36.08], [2.59, 3.44, 36.02], [4.16, 7.85, 35.92], [1.36, 5.23, 35.81], [1.31, 1.73, 35.62], [1.4, 7.28, 35.38], [3.14, 5.47, 34.6], [4.09, 3.64, 34.35], [3.17, 7.52, 34.17], [0.37, 4.91, 34.06], [2.81, 1.94, 33.96], [0.06, 1.91, 33.89], [4.47, 7.05, 32.52], [1.72, 7.02, 32.45], [4.16, 4.06, 32.35], [1.35, 1.44, 32.24], [0.44, 5.32, 32.06], [1.39, 3.49, 31.82], [3.09, 1.69, 30.98], [3.2, 7.17, 30.79], [3.1, 3.8, 30.71], [0.35, 1.17, 30.41], [1.99, 5.52, 30.57], [4.72, 5.5, 30.34], [3.49, 3.97, 28.74], [0.52, 3.52, 28.42], [3.42, 6.93, 28.66], [-0.46, 5.36, 28.19], [0.32, 1.34, 28.32], [0.58, 7.31, 28.46], [1.32, 5.57, 26.86], [2.23, 3.74, 27.24], [2.13, 7.46, 27.17], [3.91, 4.37, 26.27], [2.18, 1.78, 27.48], [4.88, 0.87, 26.35], [0.09, 11.04, 43.13], [2.62, 10.98, 43.07], [-0.19, 8.05, 43.01], [1.44, 12.68, 42.76], [1.35, 9.32, 42.62], [3.3, 0.05, 42.81], [3.14, 12.99, 41.68], [4.16, 11.16, 41.57], [5.02, 0.32, 41.45], [0.33, 12.6, 41.18], [2.9, 9.41, 41.11], [0.16, 9.54, 40.97], [-1.0, 14.63, 39.66], [1.7, 14.58, 39.56], [-1.27, 11.58, 39.49], [1.4, 8.99, 39.33], [0.44, 12.89, 39.15], [1.44, 11.08, 38.97], [3.14, 9.26, 38.16], [4.96, 0.06, 37.92], [3.17, 11.31, 37.74], [0.38, 8.7, 37.63], [1.95, 13.11, 37.53], [-0.8, 13.07, 37.46], [-1.0, 10.84, 36.08], [1.72, 10.81, 36.02], [5.02, 0.47, 35.92], [0.5, 12.61, 35.81], [0.44, 9.11, 35.62], [0.53, 14.66, 35.38], [2.27, 12.85, 34.6], [3.22, 11.02, 34.35], [4.03, 0.14, 34.17], [-0.49, 12.28, 34.06], [1.94, 9.32, 33.96], [-0.81, 9.28, 33.89], [3.61, 14.43, 32.52], [0.86, 14.4, 32.45], [3.29, 11.43, 32.35], [0.49, 8.81, 32.24], [-0.43, 12.69, 32.06], [0.53, 10.87, 31.82], [2.18, 9.0, 30.92], [2.36, 14.62, 30.78], [2.29, 11.13, 30.65], [-0.64, 8.57, 30.5], [1.09, 12.91, 30.42], [3.81, 12.96, 30.35], [3.67, 10.74, 29.15], [0.91, 10.58, 28.88], [4.08, 0.25, 28.76], [-0.39, 12.39, 28.64], [-0.44, 9.05, 28.55], [-0.43, 14.35, 28.12], [1.43, 12.68, 27.55], [2.45, 10.86, 27.33], [1.37, 14.69, 27.01], [-1.32, 11.91, 26.96], [1.0, 9.2, 26.58], [3.46, 9.06, 27.33]], "largest_force_eV_per_A": 0.023}, "notes_on_the_results": {"warnings": ["The joined cell has rearranged, moving an atom of O in HfZrO₄ by 1.3 Å, and another search could end elsewhere."]}, "run_times": ["structure search with the learned potential PET-MAD and D3 (264 atoms): 903 s on 16 vCPUs (AMD EPYC).", "r²SCAN+rVV10 potentials and edges of a bulk crystal in our DFT code, 2 runs (12 atoms): 5 to 6 s each on 16 vCPUs (AMD EPYC).", "HSE06 band edges of a bulk crystal in our DFT code, 2 runs (12 atoms): 9 to 14 s each on 16 vCPUs (AMD EPYC).", "r²SCAN+rVV10 relaxation of a slab in our DFT code, 3 runs (120 to 264 atoms): 189 to 1,699 s each on 16 vCPUs (AMD EPYC, Intel Xeon).", "r²SCAN+rVV10 single point of a slab in our DFT code, 3 runs (120 to 264 atoms): 57 to 363 s each on 16 vCPUs (AMD EPYC)."]}